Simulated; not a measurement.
{"material": "R-3m KNdS₂(10-14) on R-3c AlF₃(11-20)", "family": "junctions of semiconductors and insulators", "design": {"substrate": "AlF3", "film": "KNdS2", "fit": 1}, "method": "One abrupt interface between two stoichiometric slabs in vacuum, at 0 K, with the film strained to the substrate. Indices are on the axes of each space group's standard setting. Each crystal was relaxed beforehand in r²SCAN+rVV10 in VASP. The learned potential PET-MAD ranked its faces and endings, and with D3 chose the arrangement, and but for magnetic metals and some other magnets set the film's thinning and inner displacements and each slab's far face, which DFT holds as they are. r²SCAN+rVV10 in our DFT code (PAW, 480 eV, dipole correction) relaxed up to 6 Å on each side of the interface, and the same atoms of each slab alone, for up to three pairs of endings. The values are those of the pair with the highest work of separation less the cost of its two cuts, which is the potential's less what the bare slabs gain in DFT. Band edges are those of the unstrained bulk crystals in HSE06, plus any spin–orbit shift from r²SCAN in VASP, lined up by the atoms' potentials in each slab's middle, and followed to the interface along any field there.", "check_against_measurements": {"summary": "The valence offsets were compared with published measurements on 103 pairs, whatever face was measured, and the conduction offsets on 40, many of them derived from measured gaps. They were 0.91 and 0.93 eV off (root mean square). Half of the valence offsets were within 0.38 eV, but 19 missed by over 1 eV, and the worst by 3.9 eV. Sorted afterwards, those with a face that is said to be made neutral by a partly filled plane, or with a warning of a field, did no better than predicting no change, and those with a gap of over 6 eV were about 1.2 eV off. The work and the dipole are unchecked. About a fifth of the library was added after this comparison: most of its magnets, ordered alloys and semimetals, every crystal of over 24 atoms, and those with Pr, Nd or a noble gas.", "properties": {"valence offset": {"bar": "missed, with a mean error in a change of 0.92 eV, against a bar of 0.35 and 1.76 for predicting no change", "least_change_taken_as_resolved": "0.95 eV"}, "conduction offset": {"bar": "missed, with a mean error in a change of 0.70 eV, against a bar of 0.35 and 1.42 for predicting no change", "least_change_taken_as_resolved": "0.95 eV"}}}, "known_limit": "Our DFT code often warns that a k-mesh, which is shifted off Γ, lacks the crystal's symmetry. For 107 bulk crystals with that warning, the HSE06 gaps were within 0.1 eV of VASP's. Its effect on the slabs is untested.", "warnings": ["The 4f electrons of Nd are held in the core, as for a trivalent atom, by pslibrary's PAW files with an added f projector that was set by agreement with VASP.", "In real KNdS₂, 4f levels can lie inside this gap, which may then be narrower, and neither code has them.", "Nothing tests how far the two crystals would react in time, or whether this interface could be grown. Other faces, endings or oxygen contents can give very different values."], "caution": "Some of these results are doubtful; see the notes after them.", "substrate": {"formula": "AlF3", "space_group": "R-3c", "lattice_lengths_A": [4.795, 4.795, 12.48], "face": "(11-20)", "cells_in_the_ending": 1, "outer_planes_before_relaxing": "F₂, F at 0.5 Å, Al₂ at 1.0 Å, F at 1.4 Å", "on_the_relaxed_bare_face": "each element's outermost atom lies at a depth of 0.0 Å for F and 1.4 Å for Al", "hse06_gap_eV": 10.75, "r2scan_rvv10_gap_without_spin_orbit_coupling_eV": 9.22, "spin_orbit_coupling_included": false, "bare_ionisation_energy_eV": 13.91, "bare_electron_affinity_eV": 3.16}, "film": {"formula": "KNdS2", "space_group": "R-3m", "lattice_lengths_A": [4.172, 4.172, 21.868], "face": "(10-14)", "cells_in_the_ending": 1, "outer_planes_before_relaxing": "KNdS, S at 0.3 Å", "on_the_relaxed_bare_face": "each element's outermost atom lies at a depth of 0.0 Å for K, 0.0 Å for S and 0.4 Å for Nd", "note": "The lattice lengths are the unstrained crystal's, and the bare levels the strained film's.", "hse06_gap_eV": 3.07, "r2scan_rvv10_gap_without_spin_orbit_coupling_eV": 2.53, "spin_orbit_coupling_included": true, "bare_ionisation_energy_eV": 5.26, "bare_electron_affinity_eV": 2.18}, "fit": "3 cells of KNdS₂(10-14) on 3 of AlF₃(11-20), with [20-2-1] along [1-100], in 103.6 Å² and 264 atoms; the film is strained by −0.3% and −4.9% in the plane and +1.5% along its normal", "values": {"valence_offset_eV": 6.05, "conduction_offset_eV": -1.63, "work_of_separation_J_per_m2": 0.74, "shortest_distance_across_A": 2.34, "interface_dipole_eV": -2.6, "alignment": "straddling (type I), with the lower conduction edge in KNdS₂ and the higher valence edge in KNdS₂"}, "standard_errors": {}, "definitions": {"valence_offset_eV": "The film's valence edge less the substrate's.", "conduction_offset_eV": "The film's conduction edge less the substrate's.", "work_of_separation_J_per_m2": "The energy to part the interface into two relaxed slabs, with the film still strained.", "shortest_distance_across_A": "The shortest distance between an atom of the substrate and one of the film.", "interface_dipole_eV": "How far joining raises the film's levels against the substrate's, from where a common vacuum level puts them."}, "search": ["the learned potential PET-MAD, with D3's dispersion, relaxed 32 placings, and has a work of separation of 0.78 J/m² for this one", "AlF₃ ends, before relaxing and in one cell of its face, in F₂, F at 0.5 Å, Al₂ at 1.0 Å, F at 1.4 Å", "KNdS₂ ends, before relaxing and in one cell of its face, in KNdS, S at 0.3 Å", "the potential has no spin, and was given La in place of Nd"], "other_endings": [], "bonding": "shortest distance across 2.34 Å (Nd–F, the film's atom first); contacts within 1.17 times their covalent radii and 0.7 Å of both atoms' shortest: Nd–F 3.9 per nm² at 2.34–2.88 Å, S–Al 1.9 per nm² at 2.35–2.38 Å, K–F 4.8 per nm² at 2.52–2.79 Å", "structure": {"cell_A": [[-4.601, 6.914, 0.0], [-10.389, -6.914, 0.0], [0.0, 0.0, 51.2]], "symbols": "F F F Al Al F F F F F F Al Al F F F F F F Al Al F F F F F F Al Al F F F F F F Al Al F F F F F F Al Al F F F F F F Al Al F F F F F F Al Al F F F F F F Al Al F F F F F F Al Al F F F F F F Al Al F F F F F F Al Al F F F F F F Al Al F F F F F F Al Al F F F F F F Al Al F F F F F F Al Al F F F F F F Al Al F F F F F F Al Al F F F F F F Al Al F F F F F F Al Al F F F F F F Al Al F F F F F F Al Al F F F F F F Al Al F F F F F F Al Al F F F S K Nd S S K Nd S S K Nd S S K Nd S S K Nd S S K Nd S S K Nd S S K Nd S S K Nd S S K Nd S S K Nd S S K Nd S S K Nd S S K Nd S S K Nd S S K Nd S S K Nd S S K Nd S", "substrate_atoms": 192, "positions_from_the_learned_potential_A": [[-6.76, 2.94, 6.9], [-8.38, 0.5, 7.08], [-7.17, 5.19, 7.94], [-7.54, 0.02, 8.41], [-7.26, 3.44, 8.38], [-7.35, 1.73, 9.02], [-8.81, 3.76, 9.19], [-0.97, -0.3, 9.2], [-3.54, -0.38, 9.82], [-6.23, 3.81, 9.75], [-4.88, 1.72, 10.26], [-4.78, 3.45, 10.72], [-5.02, 0.0, 10.73], [-4.71, 5.18, 11.19], [-6.51, 0.34, 11.66], [-8.29, 3.12, 11.66], [-5.8, 3.11, 12.17], [-9.0, 0.34, 12.19], [-2.6, -1.73, 12.64], [-7.5, 0.0, 13.13], [-7.3, 3.46, 13.13], [-7.4, 1.73, 13.61], [-8.78, 3.81, 14.08], [-1.02, -0.35, 14.08], [-3.52, -0.35, 14.57], [-6.28, 3.81, 14.57], [-4.9, 1.73, 15.04], [-4.8, 3.46, 15.53], [-5.0, 0.0, 15.53], [-4.7, 5.19, 16.01], [-6.48, 0.35, 16.48], [-8.31, 3.11, 16.48], [-5.82, 3.11, 16.97], [-8.98, 0.35, 16.97], [-2.6, -1.73, 17.44], [-7.5, 0.0, 17.92], [-7.3, 3.46, 17.92], [-7.4, 1.73, 18.41], [-8.78, 3.81, 18.88], [-1.02, -0.35, 18.88], [-3.52, -0.35, 19.36], [-6.28, 3.81, 19.36], [-4.9, 1.73, 19.84], [-4.8, 3.46, 20.32], [-5.0, 0.0, 20.32], [-4.69, 5.19, 20.84], [-6.5, 0.36, 21.26], [-8.32, 3.1, 21.29], [-5.81, 3.14, 21.81], [-9.01, 0.34, 21.81], [-2.61, -1.74, 22.31], [-7.49, 0.0, 22.68], [-7.34, 3.45, 22.74], [-7.36, 1.7, 23.21], [-8.81, 3.73, 23.74], [-0.95, -0.33, 23.62], [-3.46, -0.33, 24.21], [-6.33, 3.74, 24.25], [-4.8, 1.75, 24.51], [-9.75, 3.42, 25.33], [-10.0, -0.1, 24.96], [-4.99, -1.69, 25.62], [-5.89, 0.49, 26.31], [-8.18, 3.02, 26.08], [-12.16, -3.97, 6.9], [-3.38, 0.5, 7.08], [-12.56, -1.72, 7.94], [-2.55, 0.02, 8.41], [-12.66, -3.47, 8.38], [-2.35, 1.73, 9.02], [-3.82, 3.76, 9.19], [-10.96, -0.3, 9.2], [-13.53, -0.38, 9.82], [-11.62, -3.1, 9.75], [-10.27, -5.19, 10.26], [-10.17, -3.47, 10.72], [-0.02, 0.0, 10.73], [-10.1, -1.73, 11.19], [-1.51, 0.34, 11.66], [-3.29, 3.12, 11.66], [-11.2, -3.8, 12.17], [-4.01, 0.34, 12.19], [-12.59, -1.73, 12.64], [-2.5, 0.0, 13.13], [-12.69, -3.46, 13.13], [-2.4, 1.73, 13.61], [-3.78, 3.81, 14.08], [-11.01, -0.35, 14.08], [-13.51, -0.35, 14.57], [-11.67, -3.11, 14.57], [-10.29, -5.19, 15.04], [-10.19, -3.46, 15.53], [-10.39, -6.91, 15.53], [-10.09, -1.73, 16.01], [-1.48, 0.35, 16.48], [-3.32, 3.11, 16.48], [-11.21, -3.81, 16.97], [-3.98, 0.35, 16.97], [-12.59, -1.73, 17.44], [-2.5, 0.0, 17.92], [-12.69, -3.46, 17.92], [-2.4, 1.73, 18.41], [-3.78, 3.81, 18.88], [-11.01, -0.35, 18.88], [-13.51, -0.35, 19.36], [-11.67, -3.11, 19.36], [-10.29, -5.19, 19.84], [-10.19, -3.46, 20.32], [-10.39, -6.91, 20.32], [-10.08, -1.73, 20.83], [-1.5, 0.36, 21.26], [-3.31, 3.07, 21.26], [-11.17, -3.8, 21.8], [-3.99, 0.34, 21.81], [-12.62, -1.72, 22.19], [-2.46, 0.01, 22.73], [-12.69, -3.45, 22.65], [-2.38, 1.76, 23.21], [-3.75, 3.9, 23.64], [-11.01, -0.47, 23.61], [-13.51, -0.35, 24.25], [-11.74, -3.03, 24.17], [-10.16, -5.14, 24.55], [-4.77, 3.49, 24.96], [-5.0, -0.01, 24.97], [-4.89, 5.19, 25.62], [-1.64, 0.56, 25.83], [-3.94, 3.15, 26.41], [-7.16, -3.97, 6.9], [-13.38, 0.5, 7.08], [-7.56, -1.72, 7.94], [-12.54, 0.02, 8.41], [-7.66, -3.47, 8.38], [-12.35, 1.73, 9.02], [-9.21, -3.16, 9.19], [-5.96, -0.3, 9.2], [-8.53, -0.38, 9.82], [-6.62, -3.1, 9.75], [-9.88, 1.72, 10.26], [-9.77, 3.45, 10.72], [-10.02, 0.0, 10.73], [-5.1, -1.73, 11.19], [-11.51, 0.34, 11.66], [-8.68, -3.79, 11.66], [-6.2, -3.8, 12.17], [-14.0, 0.34, 12.19], [-7.59, -1.73, 12.64], [-12.49, 0.0, 13.13], [-7.69, -3.46, 13.13], [-7.79, -5.19, 13.61], [-9.17, -3.11, 14.08], [-6.01, -0.35, 14.08], [-8.51, -0.35, 14.57], [-6.68, -3.11, 14.57], [-9.9, 1.73, 15.04], [-5.19, -3.46, 15.53], [-9.99, 0.0, 15.53], [-5.1, -1.73, 16.01], [-11.48, 0.35, 16.48], [-8.71, -3.81, 16.48], [-6.21, -3.81, 16.97], [-13.97, 0.35, 16.97], [-7.59, -1.73, 17.44], [-12.49, 0.0, 17.92], [-7.69, -3.46, 17.92], [-7.79, -5.19, 18.41], [-9.17, -3.11, 18.88], [-6.01, -0.35, 18.88], [-8.51, -0.35, 19.36], [-6.68, -3.11, 19.36], [-9.9, 1.73, 19.84], [-5.19, -3.46, 20.32], [-9.99, 0.0, 20.32], [-5.1, -1.73, 20.83], [-11.49, 0.35, 21.3], [-8.69, -3.81, 21.32], [-6.17, -3.82, 21.8], [-14.01, 0.38, 21.79], [-7.59, -1.74, 22.29], [-12.56, -0.01, 22.73], [-7.63, -3.49, 22.75], [-12.34, 1.69, 23.24], [-9.11, -3.14, 23.72], [-6.01, -0.39, 23.62], [-8.41, -0.3, 24.24], [-6.65, -3.19, 24.29], [-9.85, 1.64, 24.8], [-10.28, -3.44, 25.01], [-0.09, 0.1, 25.22], [-9.76, -1.79, 25.57], [-11.16, 0.08, 26.19], [-10.76, -3.76, 26.59], [-6.31, 0.09, 44.3], [-6.79, -2.95, 44.26], [-9.05, 0.43, 44.0], [-8.41, 3.23, 43.94], [-9.12, 0.55, 41.19], [-6.15, -0.16, 41.06], [-8.48, 3.34, 41.06], [-6.67, -3.14, 40.86], [-8.5, 3.4, 38.12], [-9.0, 0.36, 37.93], [-6.7, -3.1, 37.93], [-6.04, -0.37, 37.73], [-6.68, -3.1, 35.06], [-8.32, 3.09, 34.87], [-6.02, -0.37, 34.87], [-8.82, 0.05, 34.67], [-6.03, -0.39, 31.99], [-6.49, -3.38, 31.89], [-8.82, 0.08, 31.67], [-8.19, 2.83, 31.47], [-8.79, 0.01, 28.81], [-5.78, -0.79, 28.52], [-8.05, 2.8, 28.49], [-6.24, -3.79, 27.46], [-9.78, -2.22, 44.3], [-10.25, -5.25, 44.26], [-12.51, -1.87, 44.0], [-11.87, 0.93, 43.94], [-12.58, -1.76, 41.19], [-9.62, -2.46, 41.06], [-11.95, 1.03, 41.06], [-10.13, -5.45, 40.86], [-11.96, 1.09, 38.12], [-12.47, -1.94, 37.93], [-10.17, -5.4, 37.93], [-9.51, -2.68, 37.73], [-10.14, -5.4, 35.06], [-11.79, 0.78, 34.87], [-9.49, -2.67, 34.87], [-12.29, -2.25, 34.67], [-9.46, -2.7, 31.96], [-10.02, -5.7, 31.81], [-12.29, -2.22, 31.72], [-11.65, 0.6, 31.42], [-12.2, -2.25, 28.97], [-9.22, -3.06, 28.52], [-11.57, 0.45, 28.51], [-14.12, 0.49, 27.37], [-2.85, 2.39, 44.3], [-3.33, -0.64, 44.26], [-5.58, 2.74, 44.0], [-4.94, 5.54, 43.94], [-5.66, 2.85, 41.19], [-2.69, 2.15, 41.06], [-5.02, 5.64, 41.06], [-3.2, -0.84, 40.86], [-5.04, 5.7, 38.12], [-5.54, 2.66, 37.93], [-3.24, -0.79, 37.93], [-2.58, 1.93, 37.73], [-3.22, -0.79, 35.06], [-4.86, 5.39, 34.87], [-2.56, 1.94, 34.87], [-5.36, 2.36, 34.67], [-2.55, 1.94, 32.02], [-3.04, -1.05, 31.58], [-5.36, 2.39, 31.73], [-4.67, 5.14, 31.42], [-5.34, 2.23, 28.98], [-2.24, 1.68, 27.98], [-4.62, 4.9, 28.44], [-2.72, -1.45, 28.51]], "relaxed_positions_A": [[-6.76, 2.94, 6.9], [-8.38, 0.5, 7.08], [-7.17, 5.19, 7.94], [-7.54, 0.02, 8.41], [-7.26, 3.44, 8.38], [-7.35, 1.73, 9.02], [-8.81, 3.76, 9.19], [-0.97, -0.3, 9.2], [-3.54, -0.38, 9.82], [-6.23, 3.81, 9.75], [-4.88, 1.72, 10.26], [-4.78, 3.45, 10.72], [-5.02, 0.0, 10.73], [-4.71, 5.18, 11.19], [-6.51, 0.34, 11.66], [-8.29, 3.12, 11.66], [-5.8, 3.11, 12.17], [-9.0, 0.34, 12.19], [-2.6, -1.73, 12.64], [-7.5, 0.0, 13.13], [-7.3, 3.46, 13.13], [-7.4, 1.73, 13.61], [-8.78, 3.81, 14.08], [-1.02, -0.35, 14.08], [-3.52, -0.35, 14.57], [-6.28, 3.81, 14.57], [-4.9, 1.73, 15.04], [-4.8, 3.46, 15.53], [-5.0, 0.0, 15.53], [-4.7, 5.19, 16.01], [-6.48, 0.35, 16.48], [-8.31, 3.11, 16.48], [-5.82, 3.11, 16.97], [-8.98, 0.35, 16.97], [-2.6, -1.73, 17.44], [-7.5, 0.0, 17.92], [-7.3, 3.46, 17.92], [-7.4, 1.73, 18.41], [-8.78, 3.81, 18.88], [-1.02, -0.35, 18.88], [-3.52, -0.35, 19.36], [-6.28, 3.81, 19.36], [-4.9, 1.73, 19.84], [-4.8, 3.46, 20.32], [-5.0, 0.0, 20.32], [-4.69, 5.18, 20.81], [-6.49, 0.35, 21.25], [-8.32, 3.1, 21.27], [-5.81, 3.13, 21.79], [-8.99, 0.34, 21.78], [-2.62, -1.73, 22.3], [-7.49, -0.0, 22.68], [-7.34, 3.45, 22.75], [-7.36, 1.71, 23.16], [-8.81, 3.73, 23.71], [-0.94, -0.29, 23.59], [-3.49, -0.32, 24.18], [-6.31, 3.7, 24.22], [-4.78, 1.76, 24.63], [-9.74, 3.4, 25.34], [-10.0, -0.1, 24.98], [-4.96, -1.71, 25.57], [-6.04, 0.41, 26.24], [-8.18, 2.97, 26.06], [-12.16, -3.97, 6.9], [-3.38, 0.5, 7.08], [-12.56, -1.72, 7.94], [-2.55, 0.02, 8.41], [-12.66, -3.47, 8.38], [-2.35, 1.73, 9.02], [-3.82, 3.76, 9.19], [-10.96, -0.3, 9.2], [-13.53, -0.38, 9.82], [-11.62, -3.1, 9.75], [-10.27, -5.19, 10.26], [-10.17, -3.47, 10.72], [-0.02, 0.0, 10.73], [-10.1, -1.73, 11.19], [-1.51, 0.34, 11.66], [-3.29, 3.12, 11.66], [-11.2, -3.8, 12.17], [-4.01, 0.34, 12.19], [-12.59, -1.73, 12.64], [-2.5, 0.0, 13.13], [-12.69, -3.46, 13.13], [-2.4, 1.73, 13.61], [-3.78, 3.81, 14.08], [-11.01, -0.35, 14.08], [-13.51, -0.35, 14.57], [-11.67, -3.11, 14.57], [-10.29, -5.19, 15.04], [-10.19, -3.46, 15.53], [-10.39, -6.91, 15.53], [-10.09, -1.73, 16.01], [-1.48, 0.35, 16.48], [-3.32, 3.11, 16.48], [-11.21, -3.81, 16.97], [-3.98, 0.35, 16.97], [-12.59, -1.73, 17.44], [-2.5, 0.0, 17.92], [-12.69, -3.46, 17.92], [-2.4, 1.73, 18.41], [-3.78, 3.81, 18.88], [-11.01, -0.35, 18.88], [-13.51, -0.35, 19.36], [-11.67, -3.11, 19.36], [-10.29, -5.19, 19.84], [-10.19, -3.46, 20.32], [-10.39, -6.91, 20.32], [-10.1, -1.73, 20.8], [-1.5, 0.35, 21.24], [-3.31, 3.1, 21.25], [-11.18, -3.79, 21.78], [-3.98, 0.34, 21.77], [-12.63, -1.72, 22.17], [-2.46, 0.01, 22.73], [-12.69, -3.44, 22.66], [-2.38, 1.77, 23.18], [-3.75, 3.88, 23.64], [-11.01, -0.47, 23.6], [-13.51, -0.35, 24.24], [-11.73, -3.04, 24.15], [-10.13, -5.13, 24.52], [-4.76, 3.52, 25.01], [-5.02, -0.02, 24.99], [-4.93, 5.23, 25.59], [-1.67, 0.66, 25.73], [-3.84, 3.3, 26.42], [-7.16, -3.97, 6.9], [-13.38, 0.5, 7.08], [-7.56, -1.72, 7.94], [-12.54, 0.02, 8.41], [-7.66, -3.47, 8.38], [-12.35, 1.73, 9.02], [-9.21, -3.16, 9.19], [-5.96, -0.3, 9.2], [-8.53, -0.38, 9.82], [-6.62, -3.1, 9.75], [-9.88, 1.72, 10.26], [-9.77, 3.45, 10.72], [-10.02, 0.0, 10.73], [-5.1, -1.73, 11.19], [-11.51, 0.34, 11.66], [-8.68, -3.79, 11.66], [-6.2, -3.8, 12.17], [-14.0, 0.34, 12.19], [-7.59, -1.73, 12.64], [-12.49, 0.0, 13.13], [-7.69, -3.46, 13.13], [-7.79, -5.19, 13.61], [-9.17, -3.11, 14.08], [-6.01, -0.35, 14.08], [-8.51, -0.35, 14.57], [-6.68, -3.11, 14.57], [-9.9, 1.73, 15.04], [-5.19, -3.46, 15.53], [-9.99, 0.0, 15.53], [-5.1, -1.73, 16.01], [-11.48, 0.35, 16.48], [-8.71, -3.81, 16.48], [-6.21, -3.81, 16.97], [-13.97, 0.35, 16.97], [-7.59, -1.73, 17.44], [-12.49, 0.0, 17.92], [-7.69, -3.46, 17.92], [-7.79, -5.19, 18.41], [-9.17, -3.11, 18.88], [-6.01, -0.35, 18.88], [-8.51, -0.35, 19.36], [-6.68, -3.11, 19.36], [-9.9, 1.73, 19.84], [-5.19, -3.46, 20.32], [-9.99, 0.0, 20.32], [-5.09, -1.73, 20.8], [-11.49, 0.33, 21.29], [-8.7, -3.81, 21.31], [-6.19, -3.83, 21.77], [-14.0, 0.36, 21.77], [-7.58, -1.74, 22.28], [-12.55, -0.02, 22.75], [-7.62, -3.48, 22.76], [-12.34, 1.69, 23.21], [-9.11, -3.12, 23.7], [-6.0, -0.36, 23.6], [-8.43, -0.31, 24.21], [-6.64, -3.18, 24.26], [-9.86, 1.63, 24.77], [-10.27, -3.45, 25.0], [-0.11, 0.13, 25.24], [-9.77, -1.79, 25.55], [-11.2, 0.06, 26.16], [-10.75, -3.77, 26.56], [-6.39, 0.19, 44.05], [-6.87, -2.85, 44.01], [-9.13, 0.53, 43.75], [-8.49, 3.34, 43.69], [-9.2, 0.65, 40.94], [-6.23, -0.06, 40.8], [-8.56, 3.44, 40.8], [-6.75, -3.04, 40.61], [-8.58, 3.5, 37.87], [-9.08, 0.46, 37.68], [-6.78, -3.0, 37.68], [-6.12, -0.27, 37.48], [-6.76, -2.99, 34.81], [-8.4, 3.19, 34.62], [-6.1, -0.27, 34.62], [-8.9, 0.15, 34.42], [-6.1, -0.32, 31.77], [-6.54, -3.32, 31.68], [-8.86, 0.12, 31.52], [-8.22, 2.85, 31.3], [-8.83, 0.03, 28.67], [-5.81, -0.79, 28.48], [-8.05, 2.8, 28.44], [-6.24, -3.81, 27.43], [-9.86, -2.12, 44.05], [-10.33, -5.15, 44.01], [-12.59, -1.77, 43.75], [-11.95, 1.03, 43.69], [-12.66, -1.66, 40.94], [-9.7, -2.36, 40.8], [-12.02, 1.13, 40.8], [-10.21, -5.34, 40.61], [-12.04, 1.19, 37.87], [-12.55, -1.84, 37.68], [-10.25, -5.3, 37.68], [-9.59, -2.57, 37.48], [-10.22, -5.3, 34.81], [-11.86, 0.89, 34.62], [-9.56, -2.57, 34.62], [-12.37, -2.15, 34.42], [-9.52, -2.63, 31.76], [-10.07, -5.66, 31.62], [-12.33, -2.19, 31.56], [-11.68, 0.62, 31.25], [-12.21, -2.24, 28.83], [-9.24, -3.06, 28.48], [-11.59, 0.42, 28.44], [-14.18, 0.49, 27.37], [-2.93, 2.49, 44.05], [-3.41, -0.54, 44.01], [-5.66, 2.84, 43.75], [-5.02, 5.64, 43.69], [-5.74, 2.95, 40.94], [-2.77, 2.25, 40.8], [-5.1, 5.74, 40.8], [-3.28, -0.73, 40.61], [-5.12, 5.8, 37.87], [-5.62, 2.77, 37.68], [-3.32, -0.69, 37.68], [-2.66, 2.03, 37.48], [-3.3, -0.69, 34.81], [-4.94, 5.49, 34.62], [-2.64, 2.04, 34.62], [-5.44, 2.46, 34.42], [-2.62, 2.01, 31.78], [-3.08, -1.01, 31.46], [-5.4, 2.42, 31.57], [-4.7, 5.16, 31.26], [-5.37, 2.24, 28.8], [-2.25, 1.66, 27.98], [-4.62, 4.9, 28.43], [-2.73, -1.47, 28.35]], "largest_force_eV_per_A": 0.163}, "notes_on_the_results": {"warnings": ["The joined cell has rearranged, moving an atom of F in AlF₃ by 2.1 Å, and another search could end elsewhere."]}, "run_times": ["structure search with the learned potential PET-MAD and D3 (264 atoms): 1,104 s on 16 vCPUs (AMD EPYC).", "r²SCAN+rVV10 potentials and edges of a bulk crystal in our DFT code, 2 runs (4 to 8 atoms): 8 to 9 s each on 16 vCPUs (AMD EPYC, Intel Xeon).", "HSE06 band edges of a bulk crystal in our DFT code (8 atoms): 10 s on 16 vCPUs (Intel Xeon).", "HSE06 band edges of a bulk crystal in our DFT code (4 atoms): 13 s on 16 vCPUs (AMD EPYC).", "r²SCAN+rVV10 relaxation of a slab in our DFT code, 3 runs (72 to 264 atoms): 98 to 866 s each on 16 vCPUs (AMD EPYC, Intel Xeon).", "r²SCAN+rVV10 single point of a slab in our DFT code, 3 runs (72 to 264 atoms): 43 to 352 s each on 16 vCPUs (AMD EPYC)."]}